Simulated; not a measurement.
{"material": "amorphous Si₆₄La₂₉Ti₇ oxide", "family": "silicate, aluminate and oxynitride glasses", "design": {"Al": 0, "Mg": 0, "Sr": 0, "La": 29, "Y": 0, "Sc": 0, "Ta": 0, "Ti": 7, "nitrogen": 0}, "nominal_atomic_percent": {"Si": 22.42, "La": 10.16, "Ti": 2.45, "O": 64.97}, "method": "One small cell of this glass, which a learned potential quenched from the melt. r²SCAN in the DFT code relaxed the atoms without spin, in a cell whose volume the potential had set, and HSE06 was run on the result. A gap lies between a cell's highest filled and lowest empty levels at Γ, so tail and defect states count. The formation energy is from the elements' crystals and O₂ and N₂ molecules, with no correction. The quench is many orders of magnitude faster than any real melt's, and the glass has no hydrogen or pores, so a deposited film may be denser or lighter. This composition may crystallise or unmix when it is really melted.", "check_against_measurements": "None of these values has been checked against measurements.", "atoms_in_the_cell": {"La": 8, "O": 52, "Si": 18, "Ti": 2}, "shows_crystalline_order": false, "formation_energy_ev_per_atom": -3.169, "r2scan_gap_ev": 3.302, "hse06_gap_ev": 4.584, "relaxation": {"converged": true, "steps": 7, "energy_change_ev": -0.175, "largest_force_left_ev_per_angstrom": 0.046}, "structure_from_the_learned_potential": {"cubic_cell_side_angstrom": 10.595, "positions_angstrom": {"La": [[5.691, 4.274, 0.772], [6.377, 2.396, 8.422], [1.227, 0.984, 0.423], [8.814, 9.535, 1.814], [1.546, 5.352, 1.225], [7.248, 0.485, 5.319], [3.568, 8.302, 10.304], [8.497, 6.023, 9.774]], "O": [[7.208, 6.871, 8.06], [10.57, 0.05, 7.816], [7.793, 4.605, 5.689], [3.717, 5.712, 5.005], [5.804, 4.393, 3.911], [1.409, 4.579, 5.318], [3.506, 10.281, 6.899], [7.639, 5.298, 1.614], [5.422, 8.936, 5.569], [9.905, 4.036, 2.409], [3.919, 0.63, 4.531], [0.374, 2.442, 4.429], [2.987, 5.865, 9.995], [1.756, 6.819, 3.749], [1.613, 6.984, 6.345], [10.234, 8.644, 5.645], [9.628, 6.274, 6.482], [0.232, 2.777, 7.053], [9.953, 9.689, 10.298], [3.923, 5.235, 2.33], [0.567, 9.132, 3.216], [7.018, 10.136, 0.731], [2.339, 4.293, 7.99], [4.605, 5.848, 7.858], [4.539, 3.728, 9.35], [9.051, 6.041, 3.881], [0.022, 5.124, 9.533], [1.777, 9.638, 9.479], [9.886, 1.195, 1.871], [5.465, 7.036, 3.607], [10.266, 2.143, 9.328], [9.467, 0.196, 4.328], [10.574, 8.033, 8.214], [3.257, 9.106, 3.152], [2.487, 2.145, 6.056], [1.691, 3.257, 0.011], [7.847, 2.598, 3.939], [2.507, 0.878, 2.245], [7.202, 9.143, 3.691], [4.422, 10.365, 10.555], [8.447, 1.548, 7.289], [7.321, 4.142, 9.554], [4.91, 8.366, 8.117], [5.967, 1.941, 0.302], [9.91, 6.503, 1.418], [5.614, 6.797, 10.138], [1.462, 10.468, 5.261], [5.158, 0.386, 2.378], [6.066, 0.104, 7.366], [7.337, 7.197, 5.444], [1.948, 7.752, 1.354], [6.161, 2.571, 5.906]], "Si": [[2.139, 6.006, 5.15], [8.446, 6.049, 5.389], [1.171, 3.033, 5.696], [3.687, 0.119, 3.002], [0.245, 9.471, 8.966], [4.694, 5.599, 3.704], [3.608, 4.928, 8.798], [4.98, 9.577, 7.019], [9.94, 1.558, 7.841], [9.064, 5.47, 2.349], [0.118, 9.837, 4.67], [1.91, 8.222, 2.881], [0.092, 7.488, 6.684], [5.661, 0.413, 0.789], [6.847, 3.571, 4.864], [6.343, 8.059, 4.507], [5.687, 6.914, 8.507], [2.828, 0.592, 5.725]], "Ti": [[9.624, 2.34, 3.21], [0.886, 3.698, 9.01]]}}, "structure_relaxed_by_dft": {"cubic_cell_side_angstrom": 10.595, "positions_angstrom": {"La": [[5.649, 4.281, 0.763], [6.363, 2.398, 8.455], [1.247, 0.971, 0.432], [8.813, 9.538, 1.784], [1.477, 5.376, 1.182], [7.272, 0.475, 5.349], [3.608, 8.285, 10.312], [8.425, 6.013, 9.783]], "O": [[7.184, 6.794, 8.02], [10.577, 0.059, 7.809], [7.796, 4.599, 5.728], [3.74, 5.741, 5.037], [5.823, 4.416, 3.941], [1.424, 4.58, 5.298], [3.525, 10.29, 6.905], [7.612, 5.321, 1.59], [5.444, 8.963, 5.548], [9.874, 4.066, 2.396], [3.93, 0.621, 4.536], [0.412, 2.458, 4.396], [2.993, 5.827, 10.03], [1.766, 6.819, 3.758], [1.615, 6.978, 6.348], [10.243, 8.659, 5.632], [9.638, 6.29, 6.464], [0.226, 2.78, 7.025], [9.976, 9.672, 10.286], [3.924, 5.238, 2.358], [0.582, 9.131, 3.216], [7.017, 10.117, 0.738], [2.283, 4.306, 7.995], [4.559, 5.828, 7.854], [4.501, 3.698, 9.334], [8.989, 6.034, 3.88], [0.039, 5.117, 9.656], [1.796, 9.67, 9.469], [9.874, 1.236, 1.878], [5.473, 7.045, 3.596], [10.257, 2.152, 9.304], [9.487, 0.218, 4.327], [0.011, 8.046, 8.193], [3.267, 9.094, 3.143], [2.503, 2.142, 6.052], [1.707, 3.244, 10.562], [7.862, 2.617, 3.938], [2.52, 0.858, 2.248], [7.225, 9.141, 3.676], [4.424, 10.347, 0.003], [8.452, 1.552, 7.273], [7.292, 4.129, 9.57], [4.911, 8.344, 8.098], [5.964, 1.928, 0.327], [9.872, 6.55, 1.449], [5.628, 6.771, 10.1], [1.474, 10.478, 5.27], [5.175, 0.372, 2.4], [6.087, 0.076, 7.377], [7.324, 7.206, 5.445], [1.939, 7.75, 1.356], [6.164, 2.548, 5.89]], "Si": [[2.157, 6.014, 5.153], [8.425, 6.049, 5.399], [1.184, 3.028, 5.696], [3.699, 0.109, 3.009], [0.276, 9.483, 8.955], [4.701, 5.607, 3.715], [3.567, 4.905, 8.795], [4.994, 9.561, 7.019], [9.939, 1.561, 7.824], [9.019, 5.5, 2.343], [0.136, 9.852, 4.648], [1.919, 8.216, 2.882], [0.101, 7.503, 6.667], [5.663, 0.409, 0.81], [6.859, 3.573, 4.883], [6.354, 8.071, 4.49], [5.673, 6.867, 8.472], [2.85, 0.589, 5.729]], "Ti": [[9.631, 2.379, 3.212], [0.844, 3.695, 9.036]]}}, "run_times": ["a learned potential's quench at 7 K/ps in LAMMPS, 4 melts to a run, 4 runs (397 to 402 atoms): 3,410 to 3,526 s each on 4 vCPUs (AMD EPYC).", "a learned potential's quench of 6 small cells in LAMMPS (80 atoms): 192 s on 4 vCPUs (AMD EPYC).", "r²SCAN relaxation, 6 runs (80 atoms): 50 to 160 s each on 16 vCPUs (AMD EPYC, Intel Xeon).", "r²SCAN single point, 6 runs (80 atoms): 8 to 12 s each on 16 vCPUs (AMD EPYC, Intel Xeon).", "HSE06 single point, 6 runs (80 atoms): 18 to 43 s each on 16 vCPUs (AMD EPYC, Intel Xeon)."]}